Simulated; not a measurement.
{"material": "amorphous Sr₅₀Si₃₈Ta₁₂ oxide", "family": "silicate, aluminate and oxynitride glasses", "design": {"Al": 0, "Mg": 0, "Sr": 50, "La": 0, "Y": 0, "Sc": 0, "Ta": 12, "Ti": 0, "nitrogen": 0}, "nominal_atomic_percent": {"Sr": 19.53, "Si": 14.84, "Ta": 4.69, "O": 60.94}, "method": "One small cell of this glass, which a learned potential quenched from the melt. r²SCAN in the DFT code relaxed the atoms without spin, in a cell whose volume the potential had set, and HSE06 was run on the result. A gap lies between a cell's highest filled and lowest empty levels at Γ, so tail and defect states count. The formation energy is from the elements' crystals and O₂ and N₂ molecules, with no correction. The quench is many orders of magnitude faster than any real melt's, and the glass has no hydrogen or pores, so a deposited film may be denser or lighter. This composition may crystallise or unmix when it is really melted.", "check_against_measurements": "None of these values has been checked against measurements.", "atoms_in_the_cell": {"O": 50, "Si": 12, "Sr": 16, "Ta": 4}, "shows_crystalline_order": false, "formation_energy_ev_per_atom": -3.175, "r2scan_gap_ev": 4.546, "hse06_gap_ev": 5.62, "relaxation": {"converged": true, "steps": 11, "energy_change_ev": -0.237, "largest_force_left_ev_per_angstrom": 0.047}, "structure_from_the_learned_potential": {"cubic_cell_side_angstrom": 10.791, "positions_angstrom": {"O": [[9.732, 2.558, 5.228], [8.797, 8.127, 4.151], [5.272, 2.865, 10.539], [2.764, 9.025, 1.179], [0.769, 1.649, 1.495], [4.86, 1.578, 7.877], [7.647, 4.369, 10.015], [3.225, 9.681, 6.23], [10.262, 3.244, 9.768], [1.069, 10.012, 4.637], [5.516, 0.137, 10.112], [6.585, 5.555, 4.469], [4.091, 5.591, 3.769], [5.146, 9.94, 4.343], [2.642, 2.578, 8.97], [9.877, 0.532, 3.293], [6.246, 1.527, 2.168], [2.812, 10.693, 9.726], [6.957, 0.226, 7.182], [9.003, 2.607, 1.814], [7.285, 2.725, 8.027], [9.136, 0.098, 8.733], [0.052, 7.299, 2.498], [9.249, 10.632, 5.979], [6.561, 5.359, 7.779], [5.981, 4.355, 2.222], [3.514, 1.478, 0.937], [9.418, 5.538, 3.963], [0.936, 4.438, 7.878], [2.869, 3.669, 6.421], [6.827, 7.551, 10.555], [1.197, 7.767, 6.274], [8.383, 6.835, 1.821], [3.8, 2.401, 3.312], [0.945, 8.915, 10.045], [3.412, 5.16, 8.521], [5.707, 6.883, 2.099], [3.284, 4.047, 1.387], [1.399, 2.039, 4.14], [7.033, 9.174, 1.86], [1.057, 4.341, 2.689], [3.06, 8.222, 4.367], [10.503, 5.943, 9.675], [0.956, 1.114, 6.765], [9.118, 4.678, 7.751], [5.219, 7.883, 6.164], [8.139, 8.744, 7.667], [6.105, 2.286, 5.631], [3.517, 8.11, 9.586], [9.623, 0.183, 0.714]], "Si": [[1.929, 8.904, 5.448], [7.619, 4.318, 8.414], [4.37, 8.88, 5.246], [8.467, 10.321, 7.388], [6.314, 1.751, 7.117], [2.542, 9.169, 10.351], [6.998, 7.658, 1.371], [9.4, 6.982, 3.202], [10.375, 4.547, 8.848], [9.947, 1.314, 1.837], [5.584, 5.643, 3.213], [2.539, 3.893, 7.991]], "Sr": [[4.825, 10.187, 1.867], [9.735, 4.778, 1.022], [0.552, 1.047, 9.297], [3.466, 1.453, 5.585], [9.257, 8.655, 10.018], [7.734, 3.323, 3.974], [5.661, 8.909, 8.582], [5.327, 5.413, 10.206], [1.651, 6.989, 8.475], [7.639, 10.219, 3.967], [7.749, 1.717, 10.448], [4.687, 5.38, 6.181], [0.62, 9.594, 2.219], [7.984, 6.819, 6.074], [2.456, 6.456, 2.316], [0.507, 4.378, 5.159]], "Ta": [[4.928, 2.768, 1.734], [2.061, 2.798, 2.411], [4.154, 1.387, 9.781], [10.758, 0.996, 5.227]]}}, "structure_relaxed_by_dft": {"cubic_cell_side_angstrom": 10.791, "positions_angstrom": {"O": [[9.665, 2.531, 5.332], [8.788, 8.16, 4.104], [5.294, 2.83, 10.561], [2.682, 9.074, 1.187], [0.743, 1.896, 1.556], [4.896, 1.633, 7.872], [7.684, 4.394, 9.981], [3.293, 9.616, 6.23], [10.23, 3.208, 9.762], [1.083, 10.005, 4.709], [5.601, 0.106, 10.001], [6.584, 5.569, 4.359], [4.074, 5.571, 3.71], [5.195, 9.832, 4.275], [2.687, 2.573, 9.017], [9.904, 0.602, 3.279], [6.219, 1.47, 2.254], [2.856, 10.68, 9.708], [6.958, 0.318, 7.034], [8.941, 2.626, 1.792], [7.331, 2.754, 8.005], [9.079, 0.163, 8.706], [0.002, 7.257, 2.473], [9.268, 10.593, 5.976], [6.616, 5.357, 7.718], [5.911, 4.324, 2.157], [3.707, 1.287, 0.929], [9.395, 5.56, 4.068], [0.99, 4.425, 7.931], [2.87, 3.626, 6.451], [6.849, 7.488, 10.515], [1.231, 7.737, 6.305], [8.328, 6.736, 1.864], [3.766, 2.4, 3.333], [0.92, 8.947, 9.986], [3.473, 5.131, 8.519], [5.672, 6.906, 2.05], [3.165, 3.925, 1.367], [1.35, 2.054, 4.249], [7.148, 9.143, 1.76], [1.116, 4.492, 3.002], [3.043, 8.185, 4.35], [10.543, 5.89, 9.711], [0.934, 1.125, 6.806], [9.186, 4.69, 7.741], [5.258, 7.799, 6.108], [8.044, 8.814, 7.665], [6.052, 2.488, 5.647], [3.495, 8.107, 9.65], [9.728, 0.259, 0.689]], "Si": [[1.949, 8.872, 5.471], [7.676, 4.343, 8.374], [4.394, 8.806, 5.199], [8.42, 10.37, 7.357], [6.318, 1.842, 7.08], [2.495, 9.181, 10.358], [7.016, 7.611, 1.329], [9.375, 6.952, 3.226], [10.417, 4.517, 8.866], [9.961, 1.386, 1.835], [5.554, 5.629, 3.13], [2.591, 3.864, 8.024]], "Sr": [[4.868, 10.053, 1.8], [9.626, 4.787, 0.934], [0.571, 1.052, 9.288], [3.413, 1.416, 5.636], [9.213, 8.816, 10.031], [7.77, 3.401, 3.982], [5.585, 8.882, 8.509], [5.368, 5.359, 10.177], [1.67, 6.958, 8.503], [7.652, 10.257, 3.899], [7.777, 1.766, 10.391], [4.743, 5.188, 6.097], [0.569, 9.582, 2.317], [7.872, 6.906, 6.021], [2.414, 6.517, 2.357], [0.429, 4.377, 5.364]], "Ta": [[4.898, 2.661, 1.755], [2.003, 2.954, 2.566], [4.21, 1.338, 9.781], [10.732, 1.007, 5.28]]}}, "run_times": ["a learned potential's quench at 7 K/ps in LAMMPS, 4 melts to a run, 4 runs (399 to 403 atoms): 3,235 to 4,388 s each on 4 vCPUs (AMD EPYC).", "a learned potential's quench of 6 small cells in LAMMPS (82 atoms): 163 s on 4 vCPUs (AMD EPYC).", "r²SCAN relaxation, 6 runs (82 atoms): 49 to 157 s each on 16 vCPUs (AMD EPYC, Intel Xeon).", "r²SCAN single point, 6 runs (82 atoms): 6 to 30 s each on 16 vCPUs (AMD EPYC, Intel Xeon).", "HSE06 single point, 6 runs (82 atoms): 15 to 59 s each on 16 vCPUs (AMD EPYC, Intel Xeon)."]}